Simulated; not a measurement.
{"formula": "Cs3AuI2", "space_group": "Immm", "property": "effective masses", "method": {"name": "r²SCAN+rVV10 without spin–orbit coupling or phonons, as the bare bands' conductivity masses, averaged over each edge's carriers at 300 K", "program": "The DFT code and BoltzTraP2 26.3.1", "known_error": "In our tests against HSE06 with spin–orbit coupling, r²SCAN's mean masses were 8% off for the electrons of 12 semiconductors and 13% off for the holes of nine, which were mostly too light."}, "notes": ["A carrier's mass is the harmonic mean over directions.", "The distance to the next band is the least at one k-point, among the states within 0.1 eV of the edge.", "Spin–orbit coupling on its heavy atoms can change the masses markedly.", "Values are capped at 50 mₑ. A heavier mass is only rough, and the interpolation's noise can make it far too light.", "Coordinates of k are in the reciprocal axes of the conventional cell.", "The remaining notes are on the crystal's structure and ground state.", "In our tests on compounds of Rh, Ir, Pd, Pt or Au with oxygen or a halogen, the gap in r²SCAN+rVV10 was typically 30 to 50% narrower than HSE06's, which may itself be too wide."], "values": {"electron_mass_mₑ": 0.8, "electron_masses_by_direction_mₑ": {"along b": 0.44, "along a": 1.1, "along c": 2.0}, "electron_density_of_states_mass_mₑ": 1.3, "effective_density_of_conduction_states_at_300_K_per_cm3": 3.8e+19, "conduction_bottom_at": "zone-boundary point k = (0, 0.5, 0.5)", "distance_to_the_next_conduction_band_eV": 0.32, "hole_mass_mₑ": 2.7, "hole_masses_by_direction_mₑ": {"along b": 1.1, "along a": 4.8, "along c": "over 50"}, "hole_density_of_states_mass_mₑ": 4.9, "effective_density_of_valence_states_at_300_K_per_cm3": 2.7e+20, "valence_top_at": "zone-boundary point k = (0.5, 0.5, 0)", "distance_to_the_next_valence_band_eV": 0.6}, "structure": {"cell": {"a": 5.296, "b": 7.531, "c": 15.918}, "sites": [["Cs", "2a", 0, 0, 0], ["Cs", "4i", 0, 0, 0.345], ["Au", "2d", 0.5, 0, 0.5], ["I", "4j", 0.5, 0, 0.1711]], "relaxed_in": "r²SCAN+rVV10", "starting_structure": "a guess, made by putting other elements into a structure that a learned potential had relaxed, and scaling its cell"}, "ground_state": {"method": "r²SCAN+rVV10", "program": "dft", "energy_above_hull_meV_per_atom": 72, "magnetic_order": "none"}, "notes_on_the_results": {"notes": ["Holes, whose edge lies at the zone-boundary point k = (0.5, 0.5, 0): 1.12 mₑ along b, 4.76 along a and 100 along c, with a harmonic mean of 2.69. Their density-of-states mass, with all bands and valleys, is 4.92 mₑ. At the edge's own wavevector, the next band lies 0.83 eV lower. Among the states within 0.1 eV of the edge, that vertical distance falls to about 0.60 eV."]}, "run_times": {"this_property": ["r²SCAN+rVV10 single point with band energies (6 atoms, 36 k-points, bands at 34 k-points): 10 s on 4 vCPUs (Intel Xeon).", "r²SCAN+rVV10 single point with band energies, 5 runs (6 atoms, 36 k-points): from 8 s (bands at 145 k-points) to 21 s (bands at 320 k-points) on 16 vCPUs (Intel Xeon), summing to 67 s.", "BoltzTraP2, band interpolation and Boltzmann transport (6 atoms, 3 bands, 613 irreducible k-points): 18 s on 4 vCPUs (AMD EPYC).", "Together these used 20 vCPU-minutes."]}}